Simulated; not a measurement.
{"material": "I4₁md NbAs(001) on C2/c SrGeO₃(10-1)", "family": "metals on semiconductors and insulators", "design": {"substrate": "SrGeO3", "film": "NbAs", "fit": 1}, "method": "One abrupt interface between two stoichiometric slabs in vacuum, at 0 K, with the film strained to the substrate. The bulk runs that line the slabs up are on that build too, but HSE06's edges are from an earlier one, and keep the places that they have there against the middle of r²SCAN+rVV10's gap. Indices are on the axes of each space group's standard setting. Each crystal was relaxed beforehand in r²SCAN+rVV10 in VASP. The learned potential PET-MAD ranked its faces and endings, and with D3 chose the arrangement, and but for magnetic metals and some other magnets set the film's thinning and inner displacements and each slab's far face, which DFT holds as they are. On earlier builds of our DFT code (PAW, 480 eV, dipole correction), r²SCAN+rVV10 first relaxed up to 6 Å on each side of the interface, and the same atoms of each slab alone, for up to three pairs of endings. The reported pair is the one that then had the highest work of separation less the cost of its two cuts, which is the potential's less what the bare slabs gain in DFT. The (001) of NbAs is cut with its metal outermost. Wherever its bare slab's outer plane isn't yet wholly of As, the method starts that slab again with its outer bilayer slid and turned over, so that each Nb lies over an atom of As in the next bilayer, and each As over one of Nb. The film is then joined to the substrate again. PET-MAD, with D3, tries 48 placings of the two relaxed slabs as rigid bodies, and r²SCAN+rVV10 relaxes the best. That cell ends 0.22 J/m² below the first, so it's reported, and its positions from the learned potential are that placing's. In the reported joined cell, NbAs's outer plane is wholly of As. The other bare slab is the search's own, and may not be its lowest. Band edges are those of the unstrained bulk crystals in HSE06, plus any spin–orbit shift, lined up by the atoms' potentials in each slab's middle, and followed to the interface along any field there. The spin–orbit shifts of SrGeO₃ are from r²SCAN in VASP.", "check_against_measurements": {"summary": "The barriers were compared with published measurements on 249 pairs, whatever face was measured and with a pair's two barriers related by its measured gap, and were 0.45 eV off for electrons and 0.53 for holes (root mean square), with the largest misses on wide gaps. Their differences between two substrates under one metal beat predicting none, though for electrons only narrowly without the gaps of over 5 eV, but those between two metals on one substrate didn't: they were 0.44 eV off against 0.38, though 70% of those measured at 0.2 eV or more had the right sign. The works were compared with those of 62 pairs, mostly from liquid drops on ceramics or glass and then raised by 28% (the median by which the solid metals' calculated surface energies exceed their liquids' measured surface tensions), and were 0.76 J/m² too high on average, most of all on nitrides, SiC and diamond, and their differences were worse than predicting none (1.04 against 0.54 J/m²). The dipole is unchecked. Where two metals' barriers were calculated to differ by 0.65 eV or more, the measured difference was typically a third of that, so a ranking of metals is the calculation's, and may not hold in real contacts. The 25 electron barriers that were calculated at 0.6 eV or less, with 1.5 eV or more for holes, were 0.5 eV too low on average. About a fifth of the library was added after this comparison: most of its magnets, ordered alloys and semimetals, every crystal of over 24 atoms, and those with Pr, Nd or a noble gas. Eleven electron barriers with those metals, seven of them Cr's, were then 0.77 eV off, or 0.43 without Cr on BN, which was 2.2 eV too low. Three more were stopped unfinished.", "properties": {"electron barrier": {"bar": "missed, with an error in a change of substrate of 0.63 eV, against a bar of 0.40 and 1.31 for predicting no change", "least_change_taken_as_resolved": "0.65 eV"}, "hole barrier": {"bar": "missed, with an error in a change of substrate of 0.80 eV, against a bar of 0.40 and 1.71 for predicting no change", "least_change_taken_as_resolved": "0.8 eV"}}, "failed": {"a barrier's change between two metals on one substrate": "an error of 0.44 eV, against a bar of 0.40 and 0.38 for predicting no change", "work of separation": "an error in a change of 1.04 J/m², against a bar of 0.45 and 0.54 for predicting no change"}}, "known_limit": "Against measurements of liquid metals on crystals with a gap, this method's works of separation did worse than predicting no change. They are those of ideal, clean faces, and can be many times the measured ones, above all on diamond, SiC and nitrides.", "warnings": ["Only those faces of SrGeO₃ that have small cells were tried, so it may have one of lower energy.", "Nothing tests how far the two crystals would react in time, or whether this interface could be grown. Other faces, endings or oxygen contents can give very different values."], "caution": "Some of these results are doubtful; see the notes after them.", "substrate": {"formula": "SrGeO3", "space_group": "C2/c", "lattice_lengths_A": [12.496, 7.228, 11.258], "face": "(10-1)", "cells_in_the_ending": 1, "outer_planes_before_relaxing": "O₂, Sr₂Ge₂ at 1.3 Å, O₄ at 1.7 Å, O₂ at 1.9 Å", "on_the_relaxed_bare_face": "each element's outermost atom lies at a depth of 0.0 Å for O, 1.1 Å for Sr and 1.3 Å for Ge", "hse06_gap_eV": 5.26, "r2scan_rvv10_gap_without_spin_orbit_coupling_eV": 4.02, "spin_orbit_coupling_included": true, "bare_ionisation_energy_eV": 8.04, "bare_electron_affinity_eV": 2.78}, "film": {"formula": "NbAs", "space_group": "I4_1md", "lattice_lengths_A": [3.454, 3.454, 11.718], "face": "(001)", "cells_in_the_ending": 1, "outer_planes_before_relaxing": "Nb, As at 1.0 Å, Nb at 2.9 Å", "on_the_relaxed_bare_face": "each element's outermost atom lies at a depth of 0.0 Å for As and 1.0 Å for Nb", "note": "The lattice lengths are the unstrained crystal's, and the bare levels the strained film's.", "bare_work_function_eV": 4.51}, "fit": "8 cells of NbAs(001) on 1 of SrGeO₃(10-1), with [010] along [010], in 97.3 Å² and 184 atoms; the film is strained by +4.7% and −2.6% in the plane and −0.6% along its normal", "values": {"electron_barrier_eV": 1.31, "hole_barrier_eV": 3.96, "work_of_separation_J_per_m2": 0.56, "shortest_distance_across_A": 2.3, "interface_dipole_eV": 0.43}, "standard_errors": {}, "definitions": {"electron_barrier_eV": "The substrate's conduction edge less the Fermi level.", "hole_barrier_eV": "The Fermi level less the substrate's valence edge.", "work_of_separation_J_per_m2": "The energy to part the interface into two relaxed slabs, with the film still strained.", "shortest_distance_across_A": "The shortest distance between an atom of the substrate and one of the film.", "interface_dipole_eV": "How far joining raises the film's levels against the substrate's, from where a common vacuum level puts them."}, "search": ["the learned potential PET-MAD, with D3's dispersion, relaxed 32 placings, and has a work of separation of 2.41 J/m² for the first joined cell, against its own bare slabs", "SrGeO₃ ends, before relaxing and in one cell of its face, in O₂, Sr₂Ge₂ at 1.3 Å, O₄ at 1.7 Å, O₂ at 1.9 Å", "NbAs ends, before relaxing and in one cell of its face, in Nb, As at 1.0 Å, Nb at 2.9 Å"], "other_endings": [], "bonding": "shortest distance across 2.30 Å (Nb–O, the film's atom first); contacts within 1.17 times their covalent radii and 0.7 Å of both atoms' shortest: Nb–O 2.1 per nm² at 2.30 Å, As–Sr 4.1 per nm² at 3.22–3.39 Å, Nb–Sr 2.1 per nm² at 3.83 Å", "structure": {"cell_A": [[7.228, 0.0, 0.0], [0.0, 13.456, 0.0], [0.0, 0.0, 44.8]], "symbols": "O O Sr Sr Ge Ge O O O O O O Sr Sr Ge Ge O O O O O O O O Ge Ge Sr Sr O O O O Sr Sr Ge Ge O O O O O O Sr Sr Ge Ge O O O O O O O O Ge Ge Sr Sr O O O O Sr Sr Ge Ge O O O O O O Sr Sr Ge Ge O O O O O O O O Ge Ge Sr Sr O O O O Sr Sr Ge Ge O O O O O O Sr Sr Ge Ge O O O O O O O O Ge Ge Sr Sr O O As Nb As Nb As Nb As Nb As Nb As Nb As Nb As Nb As Nb As Nb As Nb As Nb As Nb As Nb As Nb As Nb As Nb As Nb As Nb As Nb As Nb As Nb As Nb As Nb As Nb As Nb As Nb As Nb As Nb As Nb As Nb As Nb", "substrate_atoms": 120, "positions_from_the_learned_potential_A": [[2.7, 3.59, 6.73], [0.89, 10.3, 6.73], [1.97, 8.47, 7.88], [1.65, 1.73, 7.88], [3.21, 4.61, 7.97], [0.4, 11.33, 7.97], [5.85, 11.42, 8.27], [4.99, 4.68, 8.26], [6.72, 2.32, 8.5], [4.13, 9.05, 8.5], [2.81, 6.24, 8.37], [0.81, 12.97, 8.36], [5.49, 0.27, 9.42], [5.35, 6.99, 9.42], [4.81, 10.39, 9.3], [6.03, 3.67, 9.3], [1.11, 10.46, 9.44], [2.51, 3.73, 9.44], [0.65, 7.8, 10.04], [2.96, 1.07, 10.04], [4.06, 11.61, 10.25], [6.78, 4.89, 10.25], [5.05, 2.77, 10.53], [5.79, 9.5, 10.53], [0.34, 9.39, 10.65], [3.27, 2.66, 10.65], [1.72, 5.7, 10.91], [1.89, 12.43, 10.91], [6.57, 13.26, 11.49], [4.28, 6.53, 11.49], [0.68, 10.19, 12.13], [2.93, 3.46, 12.13], [5.46, 4.34, 12.63], [5.39, 11.07, 12.63], [6.88, 0.68, 12.93], [3.97, 7.41, 12.93], [2.17, 7.32, 13.08], [1.44, 0.59, 13.08], [3.18, 11.9, 13.27], [0.44, 5.17, 13.27], [6.53, 2.29, 13.42], [4.32, 9.01, 13.42], [1.81, 9.78, 14.23], [1.81, 3.05, 14.23], [1.12, 6.41, 14.23], [2.49, 13.14, 14.23], [4.71, 6.41, 14.23], [6.13, 13.14, 14.23], [4.32, 3.81, 15.04], [6.53, 10.54, 15.04], [0.44, 7.65, 15.19], [3.18, 0.93, 15.19], [1.44, 12.23, 15.39], [2.17, 5.51, 15.39], [3.97, 5.41, 15.54], [6.88, 12.14, 15.54], [5.39, 1.76, 15.83], [5.46, 8.48, 15.83], [2.94, 9.33, 16.37], [0.68, 2.6, 16.37], [4.29, 6.31, 16.97], [6.55, 13.04, 16.97], [1.84, 0.43, 17.51], [1.77, 7.16, 17.51], [3.26, 10.23, 17.8], [0.35, 3.5, 17.8], [5.79, 3.41, 17.95], [5.06, 10.14, 17.95], [6.79, 7.99, 18.14], [4.05, 1.26, 18.14], [2.91, 11.83, 18.29], [0.7, 5.1, 18.29], [5.42, 5.87, 19.11], [5.42, 12.59, 19.11], [4.74, 2.5, 19.11], [6.11, 9.23, 19.11], [1.1, 2.5, 19.11], [2.52, 9.23, 19.11], [0.7, 13.36, 19.92], [2.91, 6.63, 19.92], [4.05, 3.74, 20.07], [6.79, 10.47, 20.07], [5.06, 8.32, 20.26], [5.79, 1.6, 20.26], [0.35, 1.5, 20.41], [3.26, 8.23, 20.41], [1.77, 11.3, 20.7], [1.84, 4.57, 20.7], [6.54, 5.46, 21.21], [4.3, 12.18, 21.21], [0.66, 2.39, 21.85], [2.95, 9.12, 21.85], [5.51, 9.94, 22.42], [5.34, 3.21, 22.42], [6.88, 6.26, 22.69], [3.96, 12.98, 22.69], [2.18, 12.88, 22.8], [1.44, 6.15, 22.8], [3.16, 4.03, 23.07], [0.46, 10.76, 23.07], [6.57, 7.85, 23.3], [4.27, 1.12, 23.3], [1.71, 1.93, 23.92], [1.9, 8.66, 23.92], [1.19, 11.98, 24.03], [2.42, 5.25, 24.03], [4.71, 11.91, 23.9], [6.13, 5.19, 23.9], [4.4, 9.39, 24.94], [6.44, 2.66, 24.93], [0.49, 13.32, 24.83], [3.12, 6.59, 24.83], [1.38, 4.26, 25.08], [2.24, 10.98, 25.07], [4.02, 11.03, 25.36], [6.82, 4.3, 25.36], [5.28, 7.18, 25.47], [5.57, 0.46, 25.47], [4.54, 12.03, 26.61], [6.29, 5.29, 26.62], [7.2, 3.53, 38.07], [5.4, 5.21, 37.17], [5.4, 3.53, 35.14], [7.2, 5.21, 34.16], [5.4, 5.21, 32.27], [7.2, 3.53, 31.34], [7.21, 10.26, 28.55], [5.4, 1.85, 29.55], [7.2, 0.17, 38.07], [5.4, 1.85, 37.17], [5.4, 0.17, 35.14], [7.2, 1.85, 34.16], [5.4, 1.85, 32.27], [7.21, 0.17, 31.34], [3.59, 6.9, 28.55], [1.78, 1.85, 29.55], [7.2, 10.26, 38.07], [5.4, 11.94, 37.17], [5.4, 10.26, 35.14], [7.2, 11.94, 34.16], [5.4, 11.94, 32.27], [7.2, 10.26, 31.34], [7.2, 3.53, 28.55], [1.78, 11.94, 29.55], [7.2, 6.9, 38.07], [5.4, 8.58, 37.17], [5.4, 6.9, 35.14], [7.2, 8.58, 34.16], [5.4, 8.58, 32.27], [7.2, 6.9, 31.34], [7.21, 6.9, 28.55], [1.78, 8.58, 29.55], [3.59, 3.53, 38.07], [1.78, 5.21, 37.17], [1.78, 3.53, 35.14], [3.59, 5.21, 34.16], [1.78, 5.21, 32.27], [3.59, 3.53, 31.34], [3.59, 3.53, 28.55], [5.4, 5.21, 29.55], [3.59, 0.17, 38.07], [1.78, 1.85, 37.17], [1.78, 0.17, 35.14], [3.59, 1.85, 34.16], [1.78, 1.85, 32.27], [3.59, 0.17, 31.34], [3.59, 0.17, 28.55], [5.4, 8.58, 29.55], [3.59, 10.26, 38.07], [1.78, 11.94, 37.17], [1.78, 10.26, 35.14], [3.59, 11.94, 34.16], [1.78, 11.94, 32.27], [3.59, 10.26, 31.34], [3.59, 10.26, 28.55], [1.78, 5.21, 29.55], [3.59, 6.9, 38.07], [1.78, 8.58, 37.17], [1.78, 6.9, 35.14], [3.59, 8.58, 34.16], [1.78, 8.58, 32.27], [3.59, 6.9, 31.34], [7.2, 0.17, 28.55], [5.4, 11.94, 29.55]], "relaxed_positions_A": [[2.7, 3.59, 6.73], [0.89, 10.3, 6.73], [1.97, 8.47, 7.88], [1.65, 1.73, 7.88], [3.21, 4.61, 7.97], [0.4, 11.33, 7.97], [5.85, 11.42, 8.27], [4.99, 4.68, 8.26], [6.72, 2.32, 8.5], [4.13, 9.05, 8.5], [2.81, 6.24, 8.37], [0.81, 12.97, 8.36], [5.49, 0.27, 9.42], [5.35, 6.99, 9.42], [4.81, 10.39, 9.3], [6.03, 3.67, 9.3], [1.11, 10.46, 9.44], [2.51, 3.73, 9.44], [0.65, 7.8, 10.04], [2.96, 1.07, 10.04], [4.06, 11.61, 10.25], [6.78, 4.89, 10.25], [5.05, 2.77, 10.53], [5.79, 9.5, 10.53], [0.34, 9.39, 10.65], [3.27, 2.66, 10.65], [1.72, 5.7, 10.91], [1.89, 12.43, 10.91], [6.57, 13.26, 11.49], [4.28, 6.53, 11.49], [0.68, 10.19, 12.13], [2.93, 3.46, 12.13], [5.46, 4.34, 12.63], [5.39, 11.07, 12.63], [6.88, 0.68, 12.93], [3.97, 7.41, 12.93], [2.17, 7.32, 13.08], [1.44, 0.59, 13.08], [3.18, 11.9, 13.27], [0.44, 5.17, 13.27], [6.53, 2.29, 13.42], [4.32, 9.01, 13.42], [1.81, 9.78, 14.23], [1.81, 3.05, 14.23], [1.12, 6.41, 14.23], [2.49, 13.14, 14.23], [4.71, 6.41, 14.23], [6.13, 13.14, 14.23], [4.32, 3.81, 15.04], [6.53, 10.54, 15.04], [0.44, 7.65, 15.19], [3.18, 0.93, 15.19], [1.44, 12.23, 15.39], [2.17, 5.51, 15.39], [3.97, 5.41, 15.54], [6.88, 12.14, 15.54], [5.39, 1.76, 15.83], [5.46, 8.48, 15.83], [2.94, 9.33, 16.37], [0.68, 2.6, 16.37], [4.29, 6.31, 16.97], [6.55, 13.04, 16.97], [1.84, 0.43, 17.51], [1.77, 7.16, 17.51], [3.26, 10.23, 17.8], [0.35, 3.5, 17.8], [5.79, 3.41, 17.95], [5.06, 10.14, 17.95], [6.79, 7.99, 18.14], [4.05, 1.26, 18.14], [2.91, 11.83, 18.29], [0.7, 5.1, 18.29], [5.42, 5.87, 19.11], [5.42, 12.59, 19.11], [4.74, 2.5, 19.11], [6.11, 9.23, 19.11], [1.1, 2.5, 19.11], [2.52, 9.23, 19.11], [0.7, 13.36, 19.92], [2.91, 6.63, 19.92], [4.05, 3.74, 20.07], [6.79, 10.47, 20.07], [5.06, 8.32, 20.26], [5.79, 1.6, 20.26], [0.35, 1.5, 20.41], [3.26, 8.23, 20.41], [1.77, 11.3, 20.7], [1.84, 4.57, 20.7], [6.51, 5.45, 21.23], [4.33, 12.18, 21.23], [0.69, 2.41, 21.83], [2.93, 9.13, 21.83], [5.54, 10.01, 22.41], [5.3, 3.28, 22.41], [6.88, 6.3, 22.68], [3.96, 13.03, 22.68], [2.19, 12.86, 22.79], [1.42, 6.13, 22.79], [3.1, 4.03, 23.27], [0.51, 10.76, 23.26], [6.61, 7.92, 23.23], [4.23, 1.19, 23.23], [1.71, 2.0, 23.95], [1.9, 8.73, 23.96], [1.26, 12.05, 24.12], [2.35, 5.33, 24.13], [4.76, 12.06, 23.95], [6.07, 5.33, 23.95], [4.36, 9.44, 24.68], [6.47, 2.72, 24.68], [0.52, 13.43, 24.81], [3.08, 6.7, 24.81], [1.22, 4.53, 25.27], [2.39, 11.26, 25.27], [4.17, 11.03, 25.33], [6.66, 4.3, 25.33], [5.26, 7.32, 25.4], [5.58, 0.59, 25.4], [5.21, 11.76, 26.52], [5.62, 5.03, 26.52], [7.21, 3.34, 37.56], [5.41, 5.02, 36.65], [5.41, 3.34, 34.63], [7.22, 5.02, 33.65], [5.41, 5.02, 31.73], [7.21, 3.34, 30.84], [7.23, 10.01, 27.99], [5.39, 1.65, 29.08], [7.21, -0.02, 37.56], [5.41, 1.66, 36.65], [5.41, -0.02, 34.63], [7.22, 1.66, 33.65], [5.41, 1.66, 31.77], [7.21, -0.03, 30.84], [3.59, 6.73, 28.09], [1.8, 1.65, 29.1], [7.21, 10.07, 37.56], [5.41, 11.75, 36.65], [5.41, 10.07, 34.63], [7.22, 11.75, 33.65], [5.41, 11.75, 31.72], [7.21, 10.07, 30.81], [7.27, 3.24, 28.08], [1.77, 11.74, 29.02], [7.21, 6.7, 37.56], [5.41, 8.38, 36.65], [5.41, 6.7, 34.63], [7.22, 8.39, 33.65], [5.41, 8.39, 31.77], [7.21, 6.7, 30.83], [7.29, 6.76, 28.04], [1.79, 8.38, 29.1], [3.6, 3.34, 37.56], [1.8, 5.02, 36.65], [1.8, 3.34, 34.63], [3.6, 5.02, 33.65], [1.79, 5.02, 31.75], [3.61, 3.34, 30.82], [3.59, 3.28, 28.0], [5.47, 4.99, 28.81], [3.6, -0.02, 37.56], [1.8, 1.66, 36.65], [1.8, -0.02, 34.63], [3.6, 1.66, 33.65], [1.8, 1.66, 31.78], [3.61, -0.02, 30.83], [3.53, 0.03, 28.04], [5.43, 8.38, 29.08], [3.6, 10.07, 37.56], [1.8, 11.75, 36.65], [1.8, 10.07, 34.63], [3.6, 11.75, 33.65], [1.8, 11.75, 31.75], [3.61, 10.07, 30.84], [3.55, 9.97, 28.08], [1.82, 5.01, 29.02], [3.6, 6.7, 37.56], [1.8, 8.38, 36.65], [1.8, 6.7, 34.63], [3.6, 8.39, 33.65], [1.79, 8.39, 31.78], [3.6, 6.7, 30.84], [7.24, 0.0, 28.09], [5.36, 11.72, 28.81]], "largest_force_eV_per_A": 0.047}, "notes_on_the_results": {"warnings": ["The joined cell has rearranged, moving an atom of Nb in NbAs by 2.1 Å, and another search could end elsewhere.", "Alone, the slab of NbAs has rearranged, moving an atom of Nb by 2.1 Å, much as in the joined cell. Its bare levels are that slab's, and the work is measured against it.", "The new slab is one more start, and not a search of the face's reconstructions, and the second joined cell is one more placing. A lower joined cell would have a higher work, and could have another line-up and dipole. The comparison with measurements had each search's own bare slabs and joined cell, so it doesn't test a work that is found this way."]}, "run_times": ["structure search with the learned potential PET-MAD and D3 (184 atoms): 616 s on 16 vCPUs (AMD EPYC).", "r²SCAN+rVV10 potentials and edges of a bulk crystal in our DFT code (30 atoms): 19 s on 16 vCPUs (AMD EPYC).", "HSE06 band edges of a bulk crystal in our DFT code (30 atoms): 25 s on 60 vCPUs (Intel Xeon).", "r²SCAN+rVV10 relaxation of a slab in our DFT code, 3 runs (64 to 184 atoms): 52 to 553 s each on 16 vCPUs (AMD EPYC).", "r²SCAN+rVV10 single point of a slab in our DFT code (184 atoms): 407 s on 60 vCPUs (AMD EPYC).", "r²SCAN+rVV10 single point of a slab in our DFT code, 2 runs (64 to 120 atoms): 37 to 530 s each on 16 vCPUs (AMD EPYC, Intel Xeon).", "r²SCAN+rVV10 single point of a slab in our DFT code, 2 runs (184 atoms): 275 to 403 s each on 60 vCPUs (AMD EPYC).", "r²SCAN+rVV10 single point of a slab in our DFT code (120 atoms): 111 s on 32 vCPUs (AMD EPYC).", "r²SCAN+rVV10 single point of a slab in our DFT code, 2 runs (64 atoms): 68 to 121 s each on 16 vCPUs (AMD EPYC, Intel Xeon).", "potentials and band edges of a bulk crystal in our DFT code, in r²SCAN+rVV10 (30 atoms): 12 s on 16 vCPUs (Intel Xeon).", "r²SCAN+rVV10 relaxation of a slab in our DFT code (64 atoms): 110 s on 8 vCPUs (AMD EPYC).", "search of a film's placings with the learned potential PET-MAD and D3 (184 atoms): 94 s on 16 vCPUs (AMD EPYC).", "r²SCAN+rVV10 relaxation of a slab in our DFT code (184 atoms): 334 s on 32 vCPUs (AMD EPYC).", "HSE06 band edges of SrGeO₃, at listed points and over the zone, in our DFT code (30 atoms): 22 s on 16 vCPUs (AMD EPYC)."]}